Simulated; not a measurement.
{"formula": "Y12Ni6Si", "space_group": "Im-3", "property": "a calculation that gave no result", "of": {"calculation": "magnetocrystalline anisotropy", "settings": {"functional": "r2SCAN", "self-consistent": false}}, "method": {"name": "magnetocrystalline anisotropy, for the crystal as relaxed in r²SCAN", "program": "dft"}, "caution": "The crystal's structure or ground state is in some doubt; see the notes after the results.", "structure": {"cell": {"a": 9.655}, "sites": [["Y", "24g", 0, 0.1879, 0.3017], ["Ni", "12e", 0.122, 0, 0.5], ["Si", "2a", 0, 0, 0]], "relaxed_in": "r²SCAN", "starting_structure": "a guess, made by putting other elements into another crystal's structure, and relaxing or resizing it with learned potentials"}, "ground_state": {"method": "r²SCAN", "program": "dft", "energy_above_hull_meV_per_atom": 29, "magnetic_order": "ferromagnetic", "kind_of_order_is_decided_in_this_method": false}, "notes_on_the_results": {"notes": ["No orbital moments are given, since the spins' response to spin–orbit coupling could not be solved. By its cubic symmetry the crystal has no anisotropy of second order.", "The remaining notes are on the crystal's structure and ground state.", "The magnetic order is undecided, since the lowest states are too close to rank with confidence. DFT often gives a metal weak moments that the real one lacks, so this one's may not be real."]}, "run_times": {"this_calculation": ["r²SCAN single point with force-theorem magnetic anisotropy, stopped by an error (19 atoms, 5×5×5 k-mesh, spin-polarised): 73 s on 16 vCPUs (Intel Xeon)."]}}